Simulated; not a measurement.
{"series": "Ordered monolayers: R = pentafluorophenyl; bare Mo(110); 4.09 molecules per nm²", "what_changes": "the head", "about": "These values are gathered from the members' own records, and the series may have further members that aren't given here. A pair of members is compared in the methods that have both. The methods disagree on it if two put it in opposite orders, each by more than any stated margin, and it's otherwise too close to tell if one is within that margin. Signs are counted likewise. A percentage is null where the mean size is within the margin. Agreement between methods doesn't show that they're right.", "quantities": [{"quantity": "the energy of the equation, per molecule, in eV", "methods_and_checks": ["Plane-wave PAW DFT in VASP 6.6.1, at 0 K with no vibrations. rev-vdW-DF2 relaxed the structures, and r²SCAN+rVV10, optB88-vdW and BEEF-vdW are single points on those. These calculations missed our marks against measured monolayers, as their changes of work function are off by 69 to 87%, mostly too negative, and their energies are unchecked. A second, harder search of 55 random layers found a packing over 0.1 eV lower for 3 of them, by up to 0.3 eV (16%). It moved their changes of work function, which depend strongly on the packing, by about 0.14 eV (12%) on average, and by up to 1.6 eV."], "members": [{"member": "R–PO(OH)₂ → RPO₃H* + ½ H₂", "rev-vdW-DF2": -3.21, "r²SCAN+rVV10": -3.49, "optB88-vdW": -3.53, "BEEF-vdW": -2.73}, {"member": "R–SH → RS* + ½ H₂", "rev-vdW-DF2": -2.68, "r²SCAN+rVV10": -2.97, "optB88-vdW": -2.82, "BEEF-vdW": -2.41}], "agreement": {"margin": 0.1, "all methods": {"on_each_member's_sign": {"agree": 2, "disagree": 0}, "on_each_pair's_order": {"agree": 1, "disagree": 0}}, "r²SCAN+rVV10 against rev-vdW-DF2": {"on_each_member's_sign": {"agree": 2, "disagree": 0}, "on_each_pair's_order": {"agree": 1, "disagree": 0}, "mean_difference": -0.285, "mean_absolute_difference_as_percent_of_the_mean_size": 9.7, "mean_absolute_difference_in_changes_between_members_as_percent_of_their_mean_size": 1.9}, "optB88-vdW against rev-vdW-DF2": {"on_each_member's_sign": {"agree": 2, "disagree": 0}, "on_each_pair's_order": {"agree": 1, "disagree": 0}, "mean_difference": -0.23, "mean_absolute_difference_as_percent_of_the_mean_size": 7.8, "mean_absolute_difference_in_changes_between_members_as_percent_of_their_mean_size": 34.0}, "BEEF-vdW against rev-vdW-DF2": {"on_each_member's_sign": {"agree": 2, "disagree": 0}, "on_each_pair's_order": {"agree": 1, "disagree": 0}, "mean_difference": 0.375, "mean_absolute_difference_as_percent_of_the_mean_size": 12.7, "mean_absolute_difference_in_changes_between_members_as_percent_of_their_mean_size": 39.6}}}, {"quantity": "the change of work function, in eV", "methods_and_checks": ["Plane-wave PAW DFT in VASP 6.6.1, at 0 K with no vibrations. rev-vdW-DF2 relaxed the structures, and r²SCAN+rVV10, optB88-vdW and BEEF-vdW are single points on those. These calculations missed our marks against measured monolayers, as their changes of work function are off by 69 to 87%, mostly too negative, and their energies are unchecked. A second, harder search of 55 random layers found a packing over 0.1 eV lower for 3 of them, by up to 0.3 eV (16%). It moved their changes of work function, which depend strongly on the packing, by about 0.14 eV (12%) on average, and by up to 1.6 eV."], "members": [{"member": "R–PO(OH)₂ → RPO₃H* + ½ H₂", "rev-vdW-DF2": -0.79, "r²SCAN+rVV10": -0.93, "optB88-vdW": -0.73, "BEEF-vdW": -0.59}, {"member": "R–SH → RS* + ½ H₂", "rev-vdW-DF2": 0.21, "r²SCAN+rVV10": 0.1, "optB88-vdW": 0.28, "BEEF-vdW": 0.42}], "agreement": {"margin": 0.3, "all methods": {"on_each_member's_sign": {"agree": 1, "disagree": 0, "too_close_to_tell": 1}, "on_each_pair's_order": {"agree": 1, "disagree": 0}}, "r²SCAN+rVV10 against rev-vdW-DF2": {"on_each_member's_sign": {"agree": 1, "disagree": 0, "too_close_to_tell": 1}, "on_each_pair's_order": {"agree": 1, "disagree": 0}, "mean_difference": -0.125, "mean_absolute_difference_as_percent_of_the_mean_size": 25.0, "mean_absolute_difference_in_changes_between_members_as_percent_of_their_mean_size": 3.0}, "optB88-vdW against rev-vdW-DF2": {"on_each_member's_sign": {"agree": 1, "disagree": 0, "too_close_to_tell": 1}, "on_each_pair's_order": {"agree": 1, "disagree": 0}, "mean_difference": 0.065, "mean_absolute_difference_as_percent_of_the_mean_size": 13.0, "mean_absolute_difference_in_changes_between_members_as_percent_of_their_mean_size": 1.0}, "BEEF-vdW against rev-vdW-DF2": {"on_each_member's_sign": {"agree": 1, "disagree": 0, "too_close_to_tell": 1}, "on_each_pair's_order": {"agree": 1, "disagree": 0}, "mean_difference": 0.205, "mean_absolute_difference_as_percent_of_the_mean_size": 41.0, "mean_absolute_difference_in_changes_between_members_as_percent_of_their_mean_size": 1.0}}}]}